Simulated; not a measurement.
{"series": "WS₂ on MoS₂, parallel", "what_changes": "the vertical field", "about": "These values are gathered from the members' own records, and the series may have further members that aren't given here. A pair of members is compared in the methods that have both. The methods disagree on it if two put it in opposite orders, each by more than any stated margin, and it's otherwise too close to tell if one is within that margin. Signs are counted likewise. A percentage is null where the mean size is within the margin. Agreement between methods doesn't show that they're right.", "quantities": [{"quantity": "the gap in the first hollow (AbA BcB), in eV", "methods_and_checks": ["Plane-wave PAW DFT in VASP, for free-standing layers with static nuclei, each in its method's own structure. Any values in HSE06 or the RPA are instead single points on the r²SCAN+rVV10 structures. Each layer's type of structure is assumed, and it may never have been made in that form. A stacking's letters are its planes' sites from the bottom, with capitals for the anions and a space between layers. A step is the electrostatic potential in the vacuum above less that below. The response to a field wasn't checked against measurements. The atoms are held."], "members": [{"member": "−2 V/nm", "r²SCAN+rVV10": 1.333, "LDA": 1.247, "HSE06": 1.735}, {"member": "−1 V/nm", "r²SCAN+rVV10": 1.272, "LDA": 1.227}, {"member": "−0.4 V/nm", "r²SCAN+rVV10": 1.231, "LDA": 1.21}, {"member": "0 V/nm", "r²SCAN+rVV10": 1.203, "LDA": 1.198, "HSE06": 1.592}, {"member": "+0.4 V/nm", "r²SCAN+rVV10": 1.173, "LDA": 1.179}, {"member": "+1 V/nm", "r²SCAN+rVV10": 1.127, "LDA": 1.148}, {"member": "+2 V/nm", "r²SCAN+rVV10": 1.045, "LDA": 1.095, "HSE06": 1.419}], "agreement": {"margin": 0.003, "all methods": {"on_each_member's_sign": {"agree": 7, "disagree": 0}, "on_each_pair's_order": {"agree": 21, "disagree": 0}}, "LDA against r²SCAN+rVV10": {"on_each_member's_sign": {"agree": 7, "disagree": 0}, "on_each_pair's_order": {"agree": 21, "disagree": 0}, "mean_difference": -0.0114, "mean_absolute_difference_as_percent_of_the_mean_size": 2.8, "mean_absolute_difference_in_changes_between_members_as_percent_of_their_mean_size": 46.8}, "HSE06 against r²SCAN+rVV10": {"on_each_member's_sign": {"agree": 3, "disagree": 0}, "on_each_pair's_order": {"agree": 3, "disagree": 0}, "mean_difference": 0.388, "mean_absolute_difference_as_percent_of_the_mean_size": 32.5, "mean_absolute_difference_in_changes_between_members_as_percent_of_their_mean_size": 9.7}}}, {"quantity": "the gap in the second hollow (AbA CaC), in eV", "methods_and_checks": ["Plane-wave PAW DFT in VASP, for free-standing layers with static nuclei, each in its method's own structure. Any values in HSE06 or the RPA are instead single points on the r²SCAN+rVV10 structures. Each layer's type of structure is assumed, and it may never have been made in that form. A stacking's letters are its planes' sites from the bottom, with capitals for the anions and a space between layers. A step is the electrostatic potential in the vacuum above less that below. The response to a field wasn't checked against measurements. The atoms are held."], "members": [{"member": "−2 V/nm", "r²SCAN+rVV10": 1.376, "LDA": 1.253, "HSE06": 1.776}, {"member": "−1 V/nm", "r²SCAN+rVV10": 1.324, "LDA": 1.258}, {"member": "−0.4 V/nm", "r²SCAN+rVV10": 1.288, "LDA": 1.256}, {"member": "0 V/nm", "r²SCAN+rVV10": 1.263, "LDA": 1.252, "HSE06": 1.648}, {"member": "+0.4 V/nm", "r²SCAN+rVV10": 1.236, "LDA": 1.247}, {"member": "+1 V/nm", "r²SCAN+rVV10": 1.194, "LDA": 1.234}, {"member": "+2 V/nm", "r²SCAN+rVV10": 1.119, "LDA": 1.186, "HSE06": 1.487}], "agreement": {"margin": 0.003, "all methods": {"on_each_member's_sign": {"agree": 7, "disagree": 0}, "on_each_pair's_order": {"agree": 17, "too_close_to_tell": 3}}, "LDA against r²SCAN+rVV10": {"on_each_member's_sign": {"agree": 7, "disagree": 0}, "on_each_pair's_order": {"agree": 17, "too_close_to_tell": 3}, "mean_difference": -0.0163, "mean_absolute_difference_as_percent_of_the_mean_size": 4.0, "mean_absolute_difference_in_changes_between_members_as_percent_of_their_mean_size": 76.2}, "HSE06 against r²SCAN+rVV10": {"on_each_member's_sign": {"agree": 3, "disagree": 0}, "on_each_pair's_order": {"agree": 3, "disagree": 0}, "mean_difference": 0.384, "mean_absolute_difference_as_percent_of_the_mean_size": 30.7, "mean_absolute_difference_in_changes_between_members_as_percent_of_their_mean_size": 12.5}}}, {"quantity": "the energy of the second hollow (AbA CaC) over the first hollow (AbA BcB), in meV per cell", "methods_and_checks": ["Plane-wave PAW DFT in VASP, for free-standing layers with static nuclei, each in its method's own structure. Any values in HSE06 or the RPA are instead single points on the r²SCAN+rVV10 structures. Each layer's type of structure is assumed, and it may never have been made in that form. A stacking's letters are its planes' sites from the bottom, with capitals for the anions and a space between layers. A step is the electrostatic potential in the vacuum above less that below. The response to a field wasn't checked against measurements. The atoms are held."], "members": [{"member": "−2 V/nm", "r²SCAN+rVV10": 0.13, "LDA": 0.0}, {"member": "−1 V/nm", "r²SCAN+rVV10": -0.39, "LDA": -0.77}, {"member": "−0.4 V/nm", "r²SCAN+rVV10": -0.7}, {"member": "0 V/nm", "r²SCAN+rVV10": -0.9, "LDA": -1.54}, {"member": "+0.4 V/nm", "r²SCAN+rVV10": -1.11, "LDA": -1.85}, {"member": "+1 V/nm", "r²SCAN+rVV10": -1.42, "LDA": -2.31}, {"member": "+2 V/nm", "r²SCAN+rVV10": -1.94, "LDA": -3.08}]}, {"quantity": "the energy of the bridge over the first hollow (AbA BcB), in meV per cell"}]}